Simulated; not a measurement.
{"material": "Pnma Na₂S₅(011) on P2₁/c Bi₂O₃(010)", "family": "junctions of semiconductors and insulators", "design": {"substrate": "Bi2O3", "film": "Na2S5", "fit": 1}, "method": "One abrupt interface between two stoichiometric slabs in vacuum, at 0 K, with the film strained to the substrate. Indices are on the axes of each space group's standard setting. Each crystal was relaxed beforehand in r²SCAN+rVV10 in VASP. The learned potential PET-MAD ranked its faces and endings, and with D3 chose the arrangement, and but for magnetic metals and some other magnets set the film's thinning and inner displacements and each slab's far face, which DFT holds as they are. r²SCAN+rVV10 in our DFT code (PAW, 480 eV, dipole correction) relaxed up to 6 Å on each side of the interface, and the same atoms of each slab alone, for up to three pairs of endings. The values are those of the pair with the highest work of separation less the cost of its two cuts, which is the potential's less what the bare slabs gain in DFT. Band edges are those of the unstrained bulk crystals in HSE06, plus any spin–orbit shift, lined up by the atoms' potentials in each slab's middle, and followed to the interface along any field there. The spin–orbit shifts of Bi₂O₃ are HSE06's own, on that build. They're how far the whole zone's edges move, against the mean potential, when the coupling is turned on.", "check_against_measurements": {"summary": "The valence offsets were compared with published measurements on 103 pairs, whatever face was measured, and the conduction offsets on 40, many of them derived from measured gaps. They were 0.91 and 0.93 eV off (root mean square). Half of the valence offsets were within 0.38 eV, but 19 missed by over 1 eV, and the worst by 3.9 eV. Sorted afterwards, those with a face that is said to be made neutral by a partly filled plane, or with a warning of a field, did no better than predicting no change, and those with a gap of over 6 eV were about 1.2 eV off. The work and the dipole are unchecked. About a fifth of the library was added after this comparison: most of its magnets, ordered alloys and semimetals, every crystal of over 24 atoms, and those with Pr, Nd or a noble gas.", "properties": {"valence offset": {"bar": "missed, with a mean error in a change of 0.92 eV, against a bar of 0.35 and 1.76 for predicting no change", "least_change_taken_as_resolved": "0.95 eV"}, "conduction offset": {"bar": "missed, with a mean error in a change of 0.70 eV, against a bar of 0.35 and 1.42 for predicting no change", "least_change_taken_as_resolved": "0.95 eV"}}}, "warnings": ["Only those faces of Na₂S₅ that have small cells were tried, so it may have one of lower energy.", "Nothing tests how far the two crystals would react in time, or whether this interface could be grown. Other faces, endings or oxygen contents can give very different values."], "caution": "Some of these results are doubtful; see the notes after them.", "substrate": {"formula": "Bi2O3", "space_group": "P2_1/c", "lattice_lengths_A": [5.869, 8.058, 7.445], "face": "(010)", "cells_in_the_ending": 1, "outer_planes_before_relaxing": "BiO, BiO₂ at 1.3 Å, BiO₂ at 2.0 Å", "on_the_relaxed_bare_face": "each element's outermost atom lies at a depth of 0.0 Å for O and 0.1 Å for Bi", "hse06_gap_eV": 2.94, "r2scan_rvv10_gap_without_spin_orbit_coupling_eV": 2.6, "spin_orbit_coupling_included": true, "bare_ionisation_energy_eV": 5.73, "bare_electron_affinity_eV": 2.79}, "film": {"formula": "Na2S5", "space_group": "Pnma", "lattice_lengths_A": [7.573, 14.385, 5.74], "face": "(011)", "cells_in_the_ending": 1, "outer_planes_before_relaxing": "NaS₄, S₄ at 1.5 Å, Na₂S₂ at 2.5 Å, Na₄ at 2.9 Å (the cut goes through a plane of Na₂S₈, and leaves it partly filled, with NaS₄)", "on_the_relaxed_bare_face": "each element's outermost atom lies at a depth of 0.0 Å for S and 0.9 Å for Na", "note": "The lattice lengths are the unstrained crystal's, and the bare levels the strained film's.", "hse06_gap_eV": 2.77, "r2scan_rvv10_gap_without_spin_orbit_coupling_eV": 1.96, "spin_orbit_coupling_included": false, "bare_ionisation_energy_eV": 5.37, "bare_electron_affinity_eV": 2.6}, "fit": "1 cell of Na₂S₅(011) on 3 of Bi₂O₃(010), with [100] along [101], in 121.0 Å² and 262 atoms; the film is strained by +4.6% and −1.4% in the plane and −1.0% along its normal", "values": {"valence_offset_eV": 0.55, "conduction_offset_eV": 0.38, "work_of_separation_J_per_m2": 0.32, "shortest_distance_across_A": 2.21, "interface_dipole_eV": 0.19, "alignment": "staggered (type II), with the lower conduction edge in Bi₂O₃ and the higher valence edge in Na₂S₅"}, "standard_errors": {}, "definitions": {"valence_offset_eV": "The film's valence edge less the substrate's.", "conduction_offset_eV": "The film's conduction edge less the substrate's.", "work_of_separation_J_per_m2": "The energy to part the interface into two relaxed slabs, with the film still strained.", "shortest_distance_across_A": "The shortest distance between an atom of the substrate and one of the film.", "interface_dipole_eV": "How far joining raises the film's levels against the substrate's, from where a common vacuum level puts them."}, "search": ["the learned potential PET-MAD, with D3's dispersion, relaxed 32 placings, and has a work of separation of 0.32 J/m² for this one", "Bi₂O₃ ends, before relaxing and in one cell of its face, in BiO, BiO₂ at 1.3 Å, BiO₂ at 2.0 Å", "Na₂S₅ ends, before relaxing and in one cell of its face, in NaS₄, S₄ at 1.5 Å, Na₂S₂ at 2.5 Å, Na₄ at 2.9 Å (the cut goes through a plane of Na₂S₈, and leaves it partly filled, with NaS₄)"], "other_endings": [], "bonding": "shortest distance across 2.21 Å (Na–O, the film's atom first); contacts within 1.17 times their covalent radii and 0.7 Å of both atoms' shortest: Na–O 0.8 per nm² at 2.21 Å", "structure": {"cell_A": [[-2.998, 6.869, 0.0], [-14.61, -6.869, 0.0], [0.0, 0.0, 56.0]], "symbols": "O Bi O Bi O O Bi O Bi O O Bi O Bi O O Bi O Bi O O Bi O Bi O O Bi O Bi O O Bi O Bi O O Bi O Bi O O Bi O Bi O O Bi O Bi O O Bi O Bi O O Bi O Bi O O Bi O Bi O O Bi O Bi O O Bi O Bi O O Bi O Bi O O Bi O Bi O O Bi O Bi O O Bi O Bi O O Bi O Bi O O Bi O Bi O O Bi O Bi O O Bi O Bi O O Bi O Bi O O Bi O Bi O O Bi O Bi O O Bi O Bi O O Bi O Bi O O Bi O Bi O O Bi O Bi O S S Na S S S S S S S S Na Na Na Na Na Na S S S S S S S S S S Na Na S S S S S S S S S S Na Na Na Na Na Na S S S S S S S S S S Na Na S S S S S S S S S S Na Na Na Na Na Na S S S S S S S S S S Na Na S S S S S S S S S S Na Na Na Na Na Na S S S S S S S S Na S S", "substrate_atoms": 150, "positions_from_the_learned_potential_A": [[-5.34, 4.81, 6.74], [-3.51, 5.8, 6.8], [-8.36, 4.24, 7.79], [-8.31, 1.82, 7.93], [-10.24, 0.03, 8.08], [-1.29, -0.11, 8.55], [-6.4, 4.85, 8.57], [-6.43, 2.51, 8.69], [-11.22, 0.86, 9.75], [-9.23, 2.02, 9.8], [-4.88, -1.4, 10.76], [-6.78, -2.48, 10.85], [-1.91, -0.86, 11.95], [-7.93, 1.53, 11.97], [-5.82, 3.36, 12.08], [-8.92, 3.51, 12.6], [-3.81, -1.53, 12.71], [-9.83, 0.86, 12.72], [-4.95, 2.51, 13.85], [-6.9, 1.42, 13.96], [-5.46, 4.86, 14.75], [-3.52, 5.94, 14.86], [-8.39, 4.29, 15.98], [-8.25, 1.9, 16.0], [-10.35, 0.08, 16.11], [-1.38, -0.08, 16.62], [-6.49, 4.97, 16.74], [-6.34, 2.58, 16.75], [-11.22, 0.93, 17.87], [-9.27, 2.01, 17.99], [-4.84, -1.42, 18.78], [-6.79, -2.51, 18.89], [-1.91, -0.86, 20.01], [-7.93, 1.53, 20.03], [-5.82, 3.36, 20.14], [-8.92, 3.51, 20.65], [-3.82, -1.54, 20.75], [-9.82, 0.85, 20.78], [-4.95, 2.49, 21.88], [-6.87, 1.43, 22.01], [-5.49, 4.8, 22.92], [-3.49, 6.03, 23.05], [-8.35, 4.34, 24.02], [-8.34, 1.98, 24.18], [-10.43, 0.1, 24.15], [-1.57, -0.06, 24.68], [-6.46, 5.08, 24.76], [-6.49, 2.61, 25.16], [-11.3, 1.0, 25.88], [-9.39, 1.95, 26.05], [-14.08, -2.06, 6.74], [-12.25, -1.07, 6.8], [-2.49, 4.24, 7.79], [-2.44, 1.82, 7.93], [-4.37, 0.03, 8.08], [-13.03, -0.11, 8.55], [-15.14, -2.02, 8.57], [-15.17, -4.36, 8.69], [-5.35, 0.86, 9.75], [-3.36, 2.02, 9.8], [-16.62, -1.4, 10.76], [-3.91, 4.39, 10.85], [-13.65, -0.86, 11.95], [-2.06, 1.53, 11.97], [-14.56, -3.51, 12.08], [-3.05, 3.51, 12.6], [-15.55, -1.53, 12.71], [-3.96, 0.86, 12.72], [-13.69, -4.36, 13.85], [-1.03, 1.42, 13.96], [-14.2, -2.01, 14.75], [-12.26, -0.93, 14.86], [-2.52, 4.29, 15.98], [-2.38, 1.9, 16.0], [-4.49, 0.08, 16.11], [-13.12, -0.08, 16.62], [-15.23, -1.9, 16.74], [-15.08, -4.29, 16.75], [-5.35, 0.93, 17.87], [-3.4, 2.01, 17.99], [-16.58, -1.42, 18.78], [-3.91, 4.36, 18.89], [-13.65, -0.86, 20.01], [-2.06, 1.53, 20.03], [-14.56, -3.51, 20.14], [-3.05, 3.51, 20.65], [-15.57, -1.53, 20.75], [-3.96, 0.85, 20.78], [-13.71, -4.39, 21.89], [-1.0, 1.42, 21.99], [-14.26, -2.02, 22.95], [-12.28, -0.89, 22.95], [-2.46, 4.37, 24.11], [-2.46, 2.02, 24.22], [-4.6, 0.14, 24.16], [-13.19, -0.04, 24.65], [-15.18, -1.83, 24.85], [-15.12, -4.21, 24.97], [-5.35, 1.01, 25.96], [-3.53, 2.02, 26.06], [-8.21, -2.06, 6.74], [-6.38, -1.07, 6.8], [-11.23, -2.63, 7.79], [-11.18, -5.05, 7.93], [-16.11, 0.03, 8.08], [-7.16, -0.11, 8.55], [-9.27, -2.02, 8.57], [-9.3, -4.36, 8.69], [-14.09, -6.01, 9.75], [-12.1, -4.85, 9.8], [-10.75, -1.4, 10.76], [-12.65, -2.48, 10.85], [-7.78, -0.86, 11.95], [-13.79, 1.53, 11.97], [-8.69, -3.51, 12.08], [-11.79, -3.36, 12.6], [-9.68, -1.53, 12.71], [-15.7, 0.86, 12.72], [-10.82, 2.51, 13.85], [-12.77, 1.42, 13.96], [-8.34, -2.01, 14.75], [-6.39, -0.93, 14.86], [-11.26, -2.58, 15.98], [-11.12, -4.97, 16.0], [-16.22, 0.08, 16.11], [-7.25, -0.08, 16.62], [-9.36, -1.9, 16.74], [-9.22, -4.29, 16.75], [-14.09, -5.94, 17.87], [-12.14, -4.86, 17.99], [-10.71, -1.42, 18.78], [-12.65, -2.51, 18.89], [-7.78, -0.86, 20.01], [-13.79, 1.53, 20.03], [-8.69, -3.51, 20.14], [-11.79, -3.36, 20.65], [-9.69, -1.54, 20.75], [-15.7, 0.85, 20.8], [-10.82, 2.48, 21.89], [-12.73, 1.39, 21.97], [-8.34, -2.03, 22.85], [-6.39, -0.87, 22.94], [-11.17, -2.54, 23.97], [-11.19, -4.85, 24.12], [-16.33, 0.12, 24.26], [-7.38, -0.07, 24.62], [-9.28, -1.82, 24.74], [-9.18, -4.29, 24.8], [-14.02, -5.71, 26.04], [-12.17, -4.76, 25.99], [-3.34, 3.07, 49.04], [-10.48, -1.48, 49.26], [-6.64, -0.49, 48.0], [-11.93, -2.88, 48.96], [-5.4, 3.14, 48.9], [-2.48, 4.42, 47.74], [-8.96, -1.87, 47.86], [-13.02, -2.34, 47.32], [-5.94, 1.94, 47.29], [-14.81, 0.96, 46.56], [-4.75, -1.82, 46.56], [-3.41, 0.95, 46.47], [-12.01, 0.14, 46.55], [-8.51, 2.28, 46.11], [-14.32, -4.58, 46.16], [-10.69, -3.39, 46.08], [-5.0, 4.32, 46.06], [-2.26, 3.47, 45.91], [-9.16, -0.6, 46.23], [-1.08, -0.07, 45.09], [-11.13, 2.67, 45.09], [-14.47, -0.15, 44.89], [-5.38, -0.79, 44.87], [-5.3, 2.56, 43.74], [-11.97, -2.35, 43.73], [-2.47, 0.57, 43.71], [-11.52, 1.14, 43.75], [-8.01, -1.65, 43.65], [-16.74, -1.62, 43.64], [-13.42, -3.84, 43.48], [-7.37, 2.48, 43.49], [-13.58, 1.07, 43.45], [-3.87, -0.95, 43.45], [-4.43, 3.74, 42.28], [-10.49, -2.55, 42.28], [-14.85, -3.17, 42.16], [-7.83, 0.92, 42.22], [-16.69, 0.11, 41.32], [-6.7, -2.72, 41.28], [-5.36, 0.04, 41.2], [-13.81, -0.69, 41.22], [-10.42, 1.34, 40.97], [-1.62, 1.34, 40.96], [-12.48, -4.22, 40.73], [-7.01, 3.39, 40.7], [-4.15, 2.58, 40.61], [-11.13, -1.47, 40.64], [-2.99, -1.0, 39.76], [-13.01, 1.76, 39.7], [-16.41, -1.04, 39.64], [-7.34, -1.64, 39.65], [-7.31, 1.6, 38.45], [-13.98, -3.28, 38.45], [-4.43, -0.35, 38.44], [-13.47, 0.19, 38.44], [-9.93, -2.57, 38.32], [-4.12, 4.31, 38.32], [-15.43, -4.76, 38.22], [-9.39, 1.55, 38.2], [-15.55, 0.16, 38.2], [-5.86, -1.83, 38.2], [-6.44, 2.8, 37.0], [-12.5, -3.49, 37.0], [-2.24, 2.76, 36.88], [-9.83, -0.02, 36.94], [-4.09, 6.04, 36.04], [-8.7, -3.66, 36.0], [-7.37, -0.9, 35.92], [-15.82, -1.63, 35.94], [-12.43, 0.4, 35.69], [-3.62, 0.4, 35.68], [-14.49, -5.16, 35.45], [-9.02, 2.44, 35.42], [-6.15, 1.63, 35.33], [-13.14, -2.41, 35.36], [-5.0, -1.94, 34.48], [-15.01, 0.82, 34.42], [-3.81, 4.88, 34.36], [-9.35, -2.58, 34.37], [-9.24, 0.71, 33.16], [-1.36, 2.63, 33.16], [-6.44, -1.26, 33.18], [-15.47, -0.74, 33.15], [-11.92, -3.49, 33.03], [-6.06, 3.39, 32.99], [-2.77, 1.13, 32.87], [-11.32, 0.64, 32.98], [-2.93, 6.07, 32.9], [-7.88, -2.75, 32.92], [-8.4, 1.95, 31.72], [-14.46, -4.38, 31.71], [-4.16, 1.8, 31.49], [-11.79, -0.87, 31.65], [-6.02, 5.11, 30.6], [-10.67, -4.56, 30.72], [-9.36, -1.75, 30.69], [-3.14, 4.3, 30.63], [-14.39, -0.53, 30.44], [-5.6, -0.52, 30.53], [-1.79, 0.87, 29.94], [-10.99, 1.63, 30.25], [-8.15, 0.82, 30.01], [-15.09, -3.38, 30.05], [-7.0, -2.74, 29.33], [-16.87, -0.19, 29.13], [-5.68, 3.96, 28.92], [-11.38, -3.37, 29.19], [-8.42, -1.98, 28.03], [-2.66, 5.11, 27.86], [-8.25, 2.7, 27.79], [-4.7, 5.12, 27.52], [-9.96, -3.36, 27.71]], "relaxed_positions_A": [[-5.34, 4.81, 6.74], [-3.51, 5.8, 6.8], [-8.36, 4.24, 7.79], [-8.31, 1.82, 7.93], [-10.24, 0.03, 8.08], [-1.29, -0.11, 8.55], [-6.4, 4.85, 8.57], [-6.43, 2.51, 8.69], [-11.22, 0.86, 9.75], [-9.23, 2.02, 9.8], [-4.88, -1.4, 10.76], [-6.78, -2.48, 10.85], [-1.91, -0.86, 11.95], [-7.93, 1.53, 11.97], [-5.82, 3.36, 12.08], [-8.92, 3.51, 12.6], [-3.81, -1.53, 12.71], [-9.83, 0.86, 12.72], [-4.95, 2.51, 13.85], [-6.9, 1.42, 13.96], [-5.46, 4.86, 14.75], [-3.52, 5.94, 14.86], [-8.39, 4.29, 15.98], [-8.25, 1.9, 16.0], [-10.35, 0.08, 16.11], [-1.38, -0.08, 16.62], [-6.49, 4.97, 16.74], [-6.34, 2.58, 16.75], [-11.22, 0.93, 17.87], [-9.27, 2.01, 17.99], [-4.84, -1.42, 18.78], [-6.79, -2.51, 18.89], [-1.91, -0.86, 20.01], [-7.93, 1.53, 20.03], [-5.82, 3.36, 20.14], [-8.92, 3.51, 20.65], [-3.82, -1.55, 20.74], [-9.82, 0.86, 20.77], [-4.95, 2.48, 21.88], [-6.88, 1.44, 22.0], [-5.49, 4.81, 22.94], [-3.5, 6.01, 23.04], [-8.36, 4.36, 24.04], [-8.34, 1.98, 24.17], [-10.43, 0.11, 24.12], [-1.55, -0.04, 24.67], [-6.47, 5.09, 24.76], [-6.5, 2.62, 25.18], [-11.32, 0.99, 25.86], [-9.4, 1.94, 26.03], [-14.08, -2.06, 6.74], [-12.25, -1.07, 6.8], [-2.49, 4.24, 7.79], [-2.44, 1.82, 7.93], [-4.37, 0.03, 8.08], [-13.03, -0.11, 8.55], [-15.14, -2.02, 8.57], [-15.17, -4.36, 8.69], [-5.35, 0.86, 9.75], [-3.36, 2.02, 9.8], [-16.62, -1.4, 10.76], [-3.91, 4.39, 10.85], [-13.65, -0.86, 11.95], [-2.06, 1.53, 11.97], [-14.56, -3.51, 12.08], [-3.05, 3.51, 12.6], [-15.55, -1.53, 12.71], [-3.96, 0.86, 12.72], [-13.69, -4.36, 13.85], [-1.03, 1.42, 13.96], [-14.2, -2.01, 14.75], [-12.26, -0.93, 14.86], [-2.52, 4.29, 15.98], [-2.38, 1.9, 16.0], [-4.49, 0.08, 16.11], [-13.12, -0.08, 16.62], [-15.23, -1.9, 16.74], [-15.08, -4.29, 16.75], [-5.35, 0.93, 17.87], [-3.4, 2.01, 17.99], [-16.58, -1.42, 18.78], [-3.91, 4.36, 18.89], [-13.65, -0.86, 20.01], [-2.06, 1.53, 20.03], [-14.56, -3.51, 20.14], [-3.05, 3.51, 20.65], [-15.57, -1.54, 20.75], [-3.96, 0.86, 20.77], [-13.72, -4.39, 21.89], [-1.01, 1.42, 21.99], [-14.26, -2.01, 22.95], [-12.29, -0.9, 22.92], [-2.47, 4.38, 24.12], [-2.45, 2.02, 24.2], [-4.6, 0.15, 24.14], [-13.18, -0.02, 24.64], [-15.19, -1.82, 24.85], [-15.12, -4.21, 24.95], [-5.37, 1.0, 25.94], [-3.54, 2.0, 26.04], [-8.21, -2.06, 6.74], [-6.38, -1.07, 6.8], [-11.23, -2.63, 7.79], [-11.18, -5.05, 7.93], [-16.11, 0.03, 8.08], [-7.16, -0.11, 8.55], [-9.27, -2.02, 8.57], [-9.3, -4.36, 8.69], [-14.09, -6.01, 9.75], [-12.1, -4.85, 9.8], [-10.75, -1.4, 10.76], [-12.65, -2.48, 10.85], [-7.78, -0.86, 11.95], [-13.79, 1.53, 11.97], [-8.69, -3.51, 12.08], [-11.79, -3.36, 12.6], [-9.68, -1.53, 12.71], [-15.7, 0.86, 12.72], [-10.82, 2.51, 13.85], [-12.77, 1.42, 13.96], [-8.34, -2.01, 14.75], [-6.39, -0.93, 14.86], [-11.26, -2.58, 15.98], [-11.12, -4.97, 16.0], [-16.22, 0.08, 16.11], [-7.25, -0.08, 16.62], [-9.36, -1.9, 16.74], [-9.22, -4.29, 16.75], [-14.09, -5.94, 17.87], [-12.14, -4.86, 17.99], [-10.71, -1.42, 18.78], [-12.65, -2.51, 18.89], [-7.78, -0.86, 20.01], [-13.79, 1.53, 20.03], [-8.69, -3.51, 20.14], [-11.79, -3.36, 20.65], [-9.69, -1.55, 20.74], [-15.7, 0.86, 20.79], [-10.82, 2.47, 21.89], [-12.73, 1.39, 21.96], [-8.35, -2.02, 22.86], [-6.39, -0.87, 22.92], [-11.18, -2.53, 23.99], [-11.2, -4.85, 24.11], [-16.33, 0.12, 24.23], [-7.35, -0.04, 24.62], [-9.3, -1.82, 24.73], [-9.19, -4.28, 24.8], [-14.04, -5.73, 26.01], [-12.18, -4.79, 25.98], [-3.3, 3.08, 49.04], [-10.44, -1.47, 49.27], [-6.61, -0.48, 48.01], [-11.89, -2.87, 48.96], [-5.36, 3.15, 48.9], [-2.45, 4.43, 47.74], [-8.93, -1.86, 47.86], [-12.98, -2.33, 47.32], [-5.9, 1.95, 47.29], [-14.78, 0.97, 46.57], [-4.71, -1.81, 46.56], [-3.38, 0.96, 46.47], [-11.97, 0.15, 46.55], [-8.48, 2.29, 46.11], [-14.28, -4.57, 46.16], [-10.65, -3.38, 46.09], [-4.96, 4.33, 46.07], [-2.23, 3.48, 45.91], [-9.13, -0.59, 46.23], [-1.04, -0.06, 45.09], [-11.09, 2.68, 45.09], [-14.44, -0.14, 44.89], [-5.34, -0.78, 44.88], [-5.26, 2.57, 43.75], [-11.94, -2.34, 43.73], [-2.43, 0.58, 43.71], [-11.48, 1.15, 43.75], [-7.97, -1.64, 43.65], [-16.71, -1.61, 43.65], [-13.38, -3.83, 43.48], [-7.34, 2.49, 43.49], [-13.54, 1.08, 43.45], [-3.84, -0.93, 43.45], [-4.4, 3.75, 42.28], [-10.46, -2.54, 42.28], [-14.81, -3.16, 42.17], [-7.79, 0.93, 42.23], [-16.66, 0.13, 41.32], [-6.66, -2.71, 41.29], [-5.32, 0.05, 41.2], [-13.77, -0.68, 41.22], [-10.38, 1.35, 40.97], [-1.58, 1.36, 40.97], [-12.45, -4.21, 40.73], [-6.97, 3.4, 40.71], [-4.11, 2.59, 40.61], [-11.1, -1.46, 40.64], [-2.95, -0.99, 39.76], [-12.97, 1.77, 39.7], [-16.37, -1.03, 39.65], [-7.31, -1.63, 39.66], [-7.27, 1.62, 38.45], [-13.94, -3.27, 38.45], [-4.39, -0.34, 38.44], [-13.43, 0.2, 38.45], [-9.89, -2.56, 38.32], [-4.08, 4.32, 38.33], [-15.39, -4.75, 38.22], [-9.35, 1.57, 38.2], [-15.51, 0.17, 38.2], [-5.83, -1.82, 38.21], [-6.4, 2.81, 37.0], [-12.46, -3.48, 37.0], [-2.21, 2.77, 36.89], [-9.8, -0.01, 36.95], [-4.05, 6.05, 36.04], [-8.67, -3.65, 36.01], [-7.33, -0.89, 35.92], [-15.78, -1.62, 35.94], [-12.39, 0.41, 35.69], [-3.59, 0.41, 35.69], [-14.45, -5.15, 35.45], [-8.98, 2.45, 35.43], [-6.12, 1.64, 35.33], [-13.1, -2.4, 35.36], [-4.96, -1.93, 34.48], [-14.98, 0.83, 34.42], [-3.77, 4.89, 34.37], [-9.31, -2.57, 34.38], [-9.24, 0.72, 33.15], [-1.35, 2.63, 33.16], [-6.43, -1.24, 33.2], [-15.45, -0.75, 33.17], [-11.92, -3.49, 33.02], [-6.05, 3.4, 32.98], [-2.75, 1.11, 32.85], [-11.31, 0.67, 32.95], [-2.91, 6.09, 32.91], [-7.85, -2.74, 32.92], [-8.43, 1.96, 31.7], [-14.47, -4.41, 31.72], [-4.16, 1.81, 31.5], [-11.78, -0.87, 31.65], [-6.01, 5.11, 30.59], [-10.67, -4.54, 30.73], [-9.35, -1.76, 30.7], [-3.12, 4.32, 30.65], [-14.4, -0.52, 30.45], [-5.6, -0.52, 30.51], [-1.79, 0.88, 29.9], [-11.0, 1.62, 30.2], [-8.15, 0.81, 30.01], [-15.08, -3.37, 30.06], [-7.01, -2.75, 29.34], [-16.88, -0.18, 29.14], [-5.66, 3.95, 28.9], [-11.36, -3.37, 29.17], [-8.43, -2.02, 28.01], [-2.67, 5.11, 27.87], [-8.24, 2.71, 27.74], [-4.71, 5.15, 27.51], [-9.94, -3.43, 27.7]], "largest_force_eV_per_A": 0.039}, "notes_on_the_results": {"warnings": ["Na₂S₅'s bare levels, and so the dipole, are those of its partly filled plane, and may be far from a real surface's. So may the line-up, where the crystals hardly bond.", "The comparison with measurements had no search of the whole zone, and took every spin–orbit shift from r²SCAN, so it doesn't test how the edges of Bi₂O₃ are found here."]}, "run_times": ["structure search with the learned potential PET-MAD and D3 (262 atoms): 914 s on 16 vCPUs (AMD EPYC).", "r²SCAN+rVV10 potentials and edges of a bulk crystal in our DFT code, 2 runs (20 to 28 atoms): 8 to 12 s each on 16 vCPUs (AMD EPYC).", "HSE06 band edges of a bulk crystal in our DFT code, 2 runs (20 to 28 atoms): 9 to 19 s each on 60 vCPUs (AMD EPYC, Intel Xeon).", "r²SCAN+rVV10 relaxation of a slab in our DFT code, 3 runs (112 to 262 atoms): 100 to 555 s each on 16 vCPUs (AMD EPYC).", "r²SCAN+rVV10 single point of a slab in our DFT code (262 atoms): 508 s on 60 vCPUs (AMD EPYC).", "r²SCAN+rVV10 single point of a slab in our DFT code, 2 runs (112 to 150 atoms): 85 to 240 s each on 16 vCPUs (AMD EPYC).", "HSE06 band edges of Bi₂O₃, at listed points and over the zone, in our DFT code (20 atoms): 18 s on 16 vCPUs (AMD EPYC).", "HSE06 band edges of Bi₂O₃ over the zone, without and with spin–orbit coupling, each started from r²SCAN, in our DFT code (20 atoms): 169 s on 16 vCPUs (Intel Xeon).", "HSE06 band edges of Na₂S₅, at listed points and over the zone, in our DFT code (28 atoms): 15 s on 16 vCPUs (AMD EPYC)."]}